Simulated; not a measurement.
{"formula": "Cs2CuAs", "space_group": "Cmcm", "property": "band gap", "method": {"name": "HSE06, without phonons or spin–orbit coupling, but for the values that name the coupling", "program": "dft", "known_error": "In our tests on 80 compounds of Cu or Ag, HSE06 missed the measured gap by 0.35 eV on average, and was usually too narrow."}, "notes": ["Coordinates of k are in the reciprocal axes of the conventional cell."], "values": {"band_gap_eV": 1.66, "gap_type": "indirect", "valence_top_at": "Γ", "conduction_bottom_at": "zone-boundary point k = (0.5, 0.5, 0)", "least_direct_gap_eV": 1.88, "least_direct_gap_at": "Γ", "band_gap_with_spin_orbit_eV": 1.66}, "structure": {"cell": {"a": 11.157, "b": 7.566, "c": 6.379}, "sites": [["Cs", "8g", 0.1672, 0.343, 0.25], ["Cu", "4a", 0, 0, 0], ["As", "4c", 0, 0.7781, 0.25]], "relaxed_in": "r²SCAN+rVV10", "starting_structure": "a guess, made by putting other elements into a known structure and scaling its cell"}, "ground_state": {"method": "r²SCAN+rVV10", "program": "dft", "energy_above_hull_meV_per_atom": 0, "band_gap_eV": 1.1, "magnetic_order": "none"}, "notes_on_the_results": {"notes": ["Spin–orbit coupling doesn't change the gap in r²SCAN on this structure, and so is taken not to change HSE06's."]}, "run_times": {"this_property": ["HSE06 single point (8 atoms, 64 k-points): 24 s on 16 vCPUs (Intel Xeon).", "r²SCAN single point, 2 runs (8 atoms): 10 s (36 k-points) and 18 s (150 k-points) on 4 vCPUs (Intel Xeon).", "r²SCAN single point with band energies, 2 runs (8 atoms, 36 k-points): 15 s (bands at 19 k-points) and 19 s (bands at 57 k-points) on 4 vCPUs (Intel Xeon).", "r²SCAN+SOC single point with band energies (8 atoms, 36 k-points, with a search for the band edges over many further k-points): 9 s on 16 vCPUs (Intel Xeon).", "Together these used 13 vCPU-minutes.", "Of these, the runs added for a study of the band edges with spin–orbit coupling (methods run: r²SCAN, r²SCAN+SOC) used 6.5 vCPU-minutes.", "A calculation may also rest on runs that weren't added for it."]}}